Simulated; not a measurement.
{"formula": "FrHgF5", "space_group": "Imma", "property": "Bader charges", "method": {"name": "r²SCAN, with Bader's analysis of the density", "program": "our DFT code", "known_error": "In our tests on over 100 crystals, our DFT code's and VASP's mean charges of an element differed by 0.01 e in the median, and by about 0.3 e at most, in perchlorates, where our DFT code's match a calculation with all the electrons."}, "notes": ["Sites are numbered by element in the order of the structure's list, and are given only where an element's atoms differ by 0.05 e or more.", "A Bader charge is not an oxidation state: in a salt it's usually smaller, and in an alloy it also counts how the atoms share the space.", "Our own script averages the atoms' charges, and gives any maximum of the density on a bond between two like atoms of a non-metal or metalloid to those atoms.", "Electrons between the atoms, as in an electride, count as an atom's unless the density has a maximum there.", "The values leave out spin–orbit coupling.", "The remaining notes are on the crystal's structure and ground state.", "Nearly all the compounds of Fr from which the hull is built are copies of like elements' compounds, so a missing competing phase is likelier than usual.", "Without a U, r²SCAN can turn an insulating oxide or halide with moments into a metal.", "r²SCAN can give a metal moments that are too large, or that the real one lacks, and can choose the wrong order."], "caution": "The crystal's structure or ground state is in some doubt; see the notes after the results.", "structure": {"cell": {"a": 8.098, "b": 9.128, "c": 8.11}, "sites": [["Fr", "4e", 0, 0.25, 0.4541], ["Hg", "4a", 0, 0, 0], ["F", "4e", 0, 0.25, 0.082], ["F", "8f", 0.2403, 0, 0], ["F", "8h", 0, 0.0495, 0.767]], "relaxed_in": "r²SCAN", "starting_structure": "a guess, made by putting other elements into another crystal's structure, with its cell estimated from like compounds, by learned potentials and a fit to DFT's volumes"}, "values": {"mean_charges_e": {"Fr": 0.99, "Hg": 1.91, "F": -0.58}, "charges_of_unlike_sites_e": {"F1": -0.76, "F2": -0.54, "F3": -0.53}, "mean_basin_volumes_Å3": {"Fr": 39.9, "Hg": 14.3, "F": 16.9}}, "ground_state": {"method": "r²SCAN", "program": "our DFT code", "energy_above_hull_meV_per_atom": 3, "magnetic_order": "ferromagnetic", "kind_of_order_is_decided_in_this_method": false}, "notes_on_the_results": {"notes": ["The basins leave out 7% of the cell, where the density is under 0.001 electrons per bohr³.", "The remaining notes are on the crystal's structure and ground state.", "The crystal's relaxation moved far from the starting structure.", "The magnetic order is undecided, since the lowest states are too close to rank with confidence.", "Spin–orbit coupling takes the ground state's density of states at the Fermi level from 0.42 to 0.31 per eV per atom."]}, "run_times": {"this_property": ["Our DFT code, r²SCAN single point with Bader charges (14 atoms, 288 k-points, spin-polarised): 70 s on 16 vCPUs (Intel Xeon)."]}}